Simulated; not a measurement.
{"series": "Local modes of C on a site of As paired with another defect, in zinc-blende GaAs", "what_changes": "the partner, with the pair's charge", "about": "These values are gathered from the members' own records, and the series may have further members that aren't given here. A pair of members is compared in the methods that have both. The methods disagree on it if two put it in opposite orders, each by more than any stated margin, and it's otherwise too close to tell if one is within that margin. Signs are counted likewise. A percentage is null where the mean size is within the margin. Agreement between methods doesn't show that they're right.", "quantities": [{"quantity": "the harmonic wavenumber of the highest local vibrational mode of the defect's light atoms and their neighbours, in cm⁻¹", "methods_and_checks": ["Plane-wave PAW DFT in VASP, by finite displacements, in cells of 64 to 224 sites. Each method relaxes the defect itself, on one fixed lattice. A mode counts as local only outside the host's phonon bands, so a defect with none may still vibrate faster than one whose mode lies in a gap between them. Another method's value is for the mode that is highest in r²SCAN, though it may not be that method's own highest. It's r²SCAN's value times their ratio, which may be from a smaller cell or fewer k-points. A small v is a vacancy. For modes of heavier atoms, r²SCAN passed a check against 45 measured lines in semiconductors, with none in an oxide. It found no mode for one. Its harmonic values of the rest were 2.0% off on average and 9% at worst, and its changes between defects in one host were 8% off, with the right sign in 269 of the 270 that were over 3%. HSE06 was about 2% off, and PBEsol and RPBE 3 to 4% too low."], "members": [{"member": "C_As–v_As(+2)", "note": "In r²SCAN it lies 121% above the host's phonon bands. The light atom with the largest share is C (93%), which is nearest to Ga at 1.98 Å and Ga at 2.05 Å.", "r²SCAN": 629.0, "HSE06": 642.0, "PBEsol": 621.0, "RPBE": 624.0}, {"member": "C_As–v_As(0)", "note": "In r²SCAN it lies 116% above the host's phonon bands. The light atom with the largest share is C (93%), which is nearest to Ga at 1.99 Å and Ga at 2.06 Å.", "r²SCAN": 616.0, "HSE06": 626.0, "PBEsol": 604.0, "RPBE": 605.0}, {"member": "C_As–Li_i(0)", "note": "In r²SCAN it lies 90% above the host's phonon bands. The light atom with the largest share is C (93%), which is nearest to Ga at 2.09 Å and Ga at 2.11 Å.", "r²SCAN": 543.0, "HSE06": 527.0, "PBEsol": 509.0, "RPBE": 516.0}, {"member": "C_As–Si_Ga(0)", "note": "In r²SCAN it lies 125% above the host's phonon bands. The light atom with the largest share is C (82%), which is nearest to Si at 1.92 Å and Ga at 2.11 Å.", "r²SCAN": 641.0, "HSE06": 654.0, "PBEsol": 634.0, "RPBE": 646.0}, {"member": "C_As–S_As(0)", "note": "In r²SCAN it lies 105% above the host's phonon bands. The light atom with the largest share is C (94%), which is nearest to Ga at 2.03 Å and Ga at 2.06 Å.", "r²SCAN": 584.0, "HSE06": 596.0, "PBEsol": 573.0, "RPBE": 580.0}, {"member": "C_As–Ga_As(+1)", "note": "In r²SCAN it lies 102% above the host's phonon bands. The light atom with the largest share is C (93%), which is nearest to Ga at 2.02 Å and Ga at 2.05 Å. Its form may be metastable in r²SCAN. Its spin is undecided.", "r²SCAN": 575.0, "HSE06": 594.0, "PBEsol": 560.0, "RPBE": 567.0}, {"member": "C_As–Ga_As(-1)", "note": "In r²SCAN it lies 106% above the host's phonon bands. The light atom with the largest share is C (93%), which is nearest to Ga at 2.02 Å and Ga at 2.04 Å. Its form may be metastable in r²SCAN. A small gap between its levels may soften it. It's sensitive to the cell's size.", "r²SCAN": 587.0, "PBEsol": 576.0, "RPBE": 585.0}, {"member": "As_Ga–C_As(+1)", "note": "In r²SCAN it lies 81% above the host's phonon bands. The light atom with the largest share is C (94%), which is nearest to As at 2.02 Å and Ga at 2.12 Å.", "r²SCAN": 517.0, "HSE06": 529.0, "PBEsol": 511.0, "RPBE": 520.0}, {"member": "As_Ga–C_As(-1)", "note": "In r²SCAN it lies 90% above the host's phonon bands. The light atom with the largest share is C (92%), which is nearest to Ga at 2.06 Å and Ga at 2.06 Å.", "r²SCAN": 543.0, "HSE06": 558.0, "PBEsol": 536.0, "RPBE": 542.0}, {"member": "As_Ga–C_As(0)", "note": "In r²SCAN it lies 84% above the host's phonon bands. The light atom with the largest share is C (93%), which is nearest to As at 2.06 Å and Ga at 2.09 Å.", "r²SCAN": 525.0, "HSE06": 536.0, "PBEsol": 514.0, "RPBE": 527.0}, {"member": "C_As–Se_As(0)", "note": "In r²SCAN it lies 105% above the host's phonon bands. The light atom with the largest share is C (94%), which is nearest to Ga at 2.03 Å and Ga at 2.06 Å.", "r²SCAN": 585.0, "HSE06": 597.0, "PBEsol": 576.0, "RPBE": 585.0}, {"member": "C_As–Sn_Ga(0)", "note": "In r²SCAN it lies 95% above the host's phonon bands. The light atom with the largest share is C (94%), which is nearest to Ga at 2.07 Å and Ga at 2.07 Å.", "r²SCAN": 555.0, "HSE06": 566.0, "PBEsol": 551.0, "RPBE": 561.0}, {"member": "C_As–Te_As(0)", "note": "In r²SCAN it lies 106% above the host's phonon bands. The light atom with the largest share is C (93%), which is nearest to Ga at 2.03 Å and Ga at 2.06 Å.", "r²SCAN": 589.0, "HSE06": 599.0, "PBEsol": 577.0, "RPBE": 584.0}], "agreement": {"margin": 10.0, "all methods": {"on_each_member's_sign": {"agree": 13, "disagree": 0}, "on_each_pair's_order": {"agree": 63, "disagree": 1, "too_close_to_tell": 14}}, "PBEsol against r²SCAN": {"on_each_member's_sign": {"agree": 13, "disagree": 0}, "on_each_pair's_order": {"agree": 65, "disagree": 0, "too_close_to_tell": 13}, "mean_difference": -11.3, "mean_absolute_difference_as_percent_of_the_mean_size": 2.0, "mean_absolute_difference_in_changes_between_members_as_percent_of_their_mean_size": 15.2}, "RPBE against r²SCAN": {"on_each_member's_sign": {"agree": 13, "disagree": 0}, "on_each_pair's_order": {"agree": 65, "disagree": 1, "too_close_to_tell": 12}, "mean_difference": -3.62, "mean_absolute_difference_as_percent_of_the_mean_size": 1.1, "mean_absolute_difference_in_changes_between_members_as_percent_of_their_mean_size": 20.1}, "HSE06 against r²SCAN": {"on_each_member's_sign": {"agree": 12, "disagree": 0}, "on_each_pair's_order": {"agree": 55, "disagree": 0, "too_close_to_tell": 11}, "mean_difference": 10.2, "mean_absolute_difference_as_percent_of_the_mean_size": 2.2, "mean_absolute_difference_in_changes_between_members_as_percent_of_their_mean_size": 14.8}}}]}